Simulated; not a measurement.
{"material": "P4/nmm LaSF(001) on Cmcm Ta₃N₅(001)", "family": "junctions of semiconductors and insulators", "design": {"substrate": "Ta3N5", "film": "LaSF", "fit": 1}, "method": "One abrupt interface between two stoichiometric slabs in vacuum, at 0 K, with the film strained to the substrate. Indices are on the axes of each space group's standard setting. Each crystal was relaxed beforehand in r²SCAN+rVV10 in VASP. The learned potential PET-MAD ranked its faces and endings, and with D3 chose the arrangement, and but for magnetic metals and some other magnets set the film's thinning and inner displacements and each slab's far face, which DFT holds as they are. r²SCAN+rVV10 in our DFT code (PAW, 480 eV, dipole correction) relaxed up to 6 Å on each side of the interface, and the same atoms of each slab alone, for up to three pairs of endings. The values are those of the pair with the highest work of separation less the cost of its two cuts, which is the potential's less what the bare slabs gain in DFT. Band edges are those of the unstrained bulk crystals in HSE06, plus any spin–orbit shift from r²SCAN in VASP, lined up by the atoms' potentials in each slab's middle, and followed to the interface along any field there.", "check_against_measurements": {"summary": "The valence offsets were compared with published measurements on 103 pairs, whatever face was measured, and the conduction offsets on 40, many of them derived from measured gaps. They were 0.91 and 0.93 eV off (root mean square). Half of the valence offsets were within 0.38 eV, but 19 missed by over 1 eV, and the worst by 3.9 eV. Sorted afterwards, those with a face that is said to be made neutral by a partly filled plane, or with a warning of a field, did no better than predicting no change, and those with a gap of over 6 eV were about 1.2 eV off. The work and the dipole are unchecked. About a fifth of the library was added after this comparison: most of its magnets, ordered alloys and semimetals, every crystal of over 24 atoms, and those with Pr, Nd or a noble gas.", "properties": {"valence offset": {"bar": "missed, with a mean error in a change of 0.92 eV, against a bar of 0.35 and 1.76 for predicting no change", "least_change_taken_as_resolved": "0.95 eV"}, "conduction offset": {"bar": "missed, with a mean error in a change of 0.70 eV, against a bar of 0.35 and 1.42 for predicting no change", "least_change_taken_as_resolved": "0.95 eV"}}}, "known_limit": "Our DFT code often warns that a k-mesh, which is shifted off Γ, lacks the crystal's symmetry. For 107 bulk crystals with that warning, the HSE06 gaps were within 0.1 eV of VASP's. Its effect on the slabs is untested.", "warnings": ["Nothing tests how far the two crystals would react in time, or whether this interface could be grown. Other faces, endings or oxygen contents can give very different values."], "substrate": {"formula": "Ta3N5", "space_group": "Cmcm", "lattice_lengths_A": [3.874, 10.24, 10.272], "face": "(001)", "cells_in_the_ending": 1, "outer_planes_before_relaxing": "TaN, N at 0.6 Å, TaN at 2.0 Å", "on_the_relaxed_bare_face": "each element's outermost atom lies at a depth of 0.0 Å for N and 0.2 Å for Ta", "hse06_gap_eV": 2.24, "r2scan_rvv10_gap_without_spin_orbit_coupling_eV": 1.58, "spin_orbit_coupling_included": true, "bare_ionisation_energy_eV": 5.39, "bare_electron_affinity_eV": 3.15}, "film": {"formula": "LaSF", "space_group": "P4/nmm", "lattice_lengths_A": [4.039, 4.039, 6.932], "face": "(001)", "cells_in_the_ending": 1, "outer_planes_before_relaxing": "S, La at 0.8 Å, F₂ at 2.4 Å", "on_the_relaxed_bare_face": "each element's outermost atom lies at a depth of 0.0 Å for S, 0.9 Å for La and 2.5 Å for F", "note": "The lattice lengths are the unstrained crystal's, and the bare levels the strained film's.", "hse06_gap_eV": 2.35, "r2scan_rvv10_gap_without_spin_orbit_coupling_eV": 1.82, "spin_orbit_coupling_included": true, "bare_ionisation_energy_eV": 7.04, "bare_electron_affinity_eV": 4.68}, "fit": "5 cells of LaSF(001) on 4 of Ta₃N₅(001), with [100] along [100], in 79.3 Å² and 250 atoms; the film is strained by +1.4% and −4.1% in the plane and +1.5% along its normal", "values": {"valence_offset_eV": -1.37, "conduction_offset_eV": -1.25, "work_of_separation_J_per_m2": 0.73, "shortest_distance_across_A": 2.6, "interface_dipole_eV": 0.28, "alignment": "staggered (type II), with the lower conduction edge in LaSF and the higher valence edge in Ta₃N₅"}, "standard_errors": {}, "definitions": {"valence_offset_eV": "The film's valence edge less the substrate's.", "conduction_offset_eV": "The film's conduction edge less the substrate's.", "work_of_separation_J_per_m2": "The energy to part the interface into two relaxed slabs, with the film still strained.", "shortest_distance_across_A": "The shortest distance between an atom of the substrate and one of the film.", "interface_dipole_eV": "How far joining raises the film's levels against the substrate's, from where a common vacuum level puts them."}, "search": ["the learned potential PET-MAD, with D3's dispersion, relaxed 32 placings, and has a work of separation of 0.83 J/m² for this one", "Ta₃N₅ ends, before relaxing and in one cell of its face, in TaN, N at 0.6 Å, TaN at 2.0 Å", "LaSF ends, before relaxing and in one cell of its face, in S, La at 0.8 Å, F₂ at 2.4 Å"], "other_endings": [], "bonding": "shortest distance across 2.60 Å (La–N, the film's atom first); contacts within 1.17 times their covalent radii and 0.7 Å of both atoms' shortest: La–N 2.5 per nm² at 2.60–3.11 Å, S–Ta 5.0 per nm² at 2.60–2.87 Å", "structure": {"cell_A": [[3.874, 0.0, 0.0], [0.0, 20.481, 0.0], [0.0, 0.0, 60.48]], "symbols": "Ta N N Ta N N N Ta Ta N N Ta N N N Ta Ta N N Ta N N N Ta Ta N N Ta N N N Ta Ta N N Ta N N N Ta Ta N N Ta N N N Ta Ta N N Ta N N N Ta Ta N N Ta N N N Ta Ta N N Ta N N N Ta Ta N N Ta N N N Ta Ta N N Ta N N N Ta Ta N N Ta N N N Ta Ta N N Ta N N N Ta Ta N N Ta N N N Ta Ta N N Ta N N N Ta Ta N N Ta N N N Ta Ta N N Ta N N N Ta Ta N N Ta N N N Ta Ta N N Ta N N N Ta Ta N N Ta N N N Ta S La F F La S S La F F La S S La F F La S S La F F La S S La F F La S S La F F La S S La F F La S S La F F La S S La F F La S S La F F La S S La F F La S S La F F La S S La F F La S S La F F La S S La F F La S", "substrate_atoms": 160, "positions_from_the_learned_potential_A": [[3.87, 11.7, 7.58], [1.93, 12.26, 7.31], [1.94, 15.06, 8.04], [1.94, 13.48, 9.14], [3.87, 12.75, 9.25], [1.94, 14.9, 10.65], [1.94, 12.23, 11.05], [0.0, 11.62, 11.25], [1.94, 13.99, 12.46], [0.0, 13.4, 12.6], [0.0, 10.72, 13.07], [0.0, 12.26, 14.41], [1.94, 12.93, 14.41], [0.0, 10.72, 15.76], [0.0, 13.4, 16.22], [1.94, 13.99, 16.36], [3.87, 11.61, 17.6], [1.94, 12.2, 17.74], [1.94, 14.88, 18.2], [1.94, 13.34, 19.55], [0.0, 12.67, 19.55], [1.94, 14.88, 20.89], [1.94, 12.2, 21.36], [3.87, 11.61, 21.5], [1.94, 13.99, 22.73], [0.0, 13.4, 22.87], [0.0, 10.72, 23.34], [0.0, 12.26, 24.68], [1.94, 12.93, 24.68], [0.0, 10.72, 26.03], [0.0, 13.4, 26.5], [1.94, 13.99, 26.64], [3.84, 11.61, 27.86], [1.88, 12.22, 28.02], [1.85, 14.88, 28.43], [1.82, 13.4, 29.91], [3.74, 12.66, 29.84], [2.05, 14.99, 30.94], [1.71, 12.29, 31.78], [3.72, 11.6, 31.58], [1.93, 16.82, 7.58], [3.87, 17.38, 7.31], [3.87, 20.18, 8.04], [3.87, 18.6, 9.14], [1.94, 17.87, 9.25], [0.0, 20.02, 10.65], [3.87, 17.35, 11.05], [1.94, 16.74, 11.25], [0.0, 19.11, 12.46], [1.94, 18.52, 12.6], [1.94, 15.84, 13.07], [1.94, 17.38, 14.41], [0.0, 18.05, 14.41], [1.94, 15.84, 15.76], [1.94, 18.52, 16.22], [0.0, 19.11, 16.36], [1.94, 16.73, 17.6], [0.0, 17.32, 17.74], [3.87, 20.0, 18.2], [3.87, 18.46, 19.55], [1.94, 17.79, 19.55], [3.87, 20.0, 20.89], [0.0, 17.32, 21.36], [1.94, 16.73, 21.5], [0.0, 19.11, 22.73], [1.94, 18.52, 22.87], [1.94, 15.84, 23.34], [1.94, 17.38, 24.68], [0.0, 18.05, 24.68], [1.94, 15.84, 26.03], [1.94, 18.52, 26.5], [0.0, 19.11, 26.64], [1.96, 16.74, 27.87], [0.05, 17.35, 28.05], [0.06, 20.01, 28.47], [0.14, 18.57, 30.02], [2.09, 17.83, 29.9], [3.82, 20.12, 31.13], [0.25, 17.28, 31.82], [2.15, 16.68, 31.58], [3.87, 1.46, 7.58], [1.93, 2.02, 7.31], [1.94, 4.82, 8.04], [1.94, 3.24, 9.14], [3.87, 2.51, 9.25], [1.94, 4.66, 10.65], [1.94, 1.99, 11.05], [0.0, 1.38, 11.25], [1.94, 3.75, 12.46], [0.0, 3.16, 12.6], [0.0, 0.48, 13.07], [0.0, 2.02, 14.41], [1.94, 2.69, 14.41], [0.0, 0.48, 15.76], [0.0, 3.16, 16.22], [1.94, 3.75, 16.36], [3.87, 1.37, 17.6], [1.94, 1.96, 17.74], [1.94, 4.64, 18.2], [1.94, 3.1, 19.55], [0.0, 2.43, 19.55], [1.94, 4.64, 20.89], [1.94, 1.96, 21.36], [3.87, 1.37, 21.5], [1.94, 3.75, 22.73], [0.0, 3.16, 22.87], [0.0, 0.48, 23.34], [0.0, 2.02, 24.68], [1.94, 2.69, 24.68], [0.0, 0.48, 26.03], [0.0, 3.16, 26.5], [1.94, 3.75, 26.64], [3.86, 1.36, 27.86], [1.9, 1.98, 28.02], [1.91, 4.67, 28.46], [1.82, 3.22, 29.94], [3.75, 2.51, 29.81], [1.98, 4.71, 31.2], [1.75, 1.92, 31.56], [3.71, 1.44, 31.5], [1.93, 6.58, 7.58], [3.87, 7.14, 7.31], [3.87, 9.94, 8.04], [3.87, 8.36, 9.14], [1.94, 7.63, 9.25], [0.0, 9.78, 10.65], [3.87, 7.11, 11.05], [1.94, 6.5, 11.25], [0.0, 8.87, 12.46], [1.94, 8.28, 12.6], [1.94, 5.6, 13.07], [1.94, 7.14, 14.41], [0.0, 7.81, 14.41], [1.94, 5.6, 15.76], [1.94, 8.28, 16.22], [0.0, 8.87, 16.36], [1.94, 6.49, 17.6], [0.0, 7.08, 17.74], [3.87, 9.76, 18.2], [3.87, 8.22, 19.55], [1.94, 7.55, 19.55], [3.87, 9.76, 20.89], [0.0, 7.08, 21.36], [1.94, 6.49, 21.5], [0.0, 8.87, 22.73], [1.94, 8.28, 22.87], [1.94, 5.6, 23.34], [1.94, 7.14, 24.68], [0.0, 7.81, 24.68], [1.94, 5.6, 26.03], [1.94, 8.28, 26.5], [0.0, 8.87, 26.64], [1.97, 6.5, 27.85], [0.05, 7.1, 28.01], [0.03, 9.78, 28.44], [0.12, 8.3, 29.91], [2.06, 7.59, 29.8], [3.87, 9.86, 31.07], [0.19, 7.09, 31.6], [2.08, 6.52, 31.53], [0.93, 17.07, 53.17], [2.87, 15.01, 52.25], [2.87, 17.06, 50.59], [0.93, 15.02, 50.63], [0.93, 17.07, 48.98], [2.87, 15.02, 48.13], [0.93, 17.07, 46.02], [2.87, 15.02, 45.17], [2.87, 17.07, 43.55], [0.93, 15.02, 43.57], [0.93, 17.07, 41.94], [2.87, 15.02, 41.09], [0.93, 17.07, 38.98], [2.85, 15.04, 38.14], [2.8, 17.09, 36.53], [0.89, 15.02, 36.48], [0.75, 17.18, 34.88], [2.72, 15.22, 33.91], [0.93, 12.97, 53.17], [2.87, 10.92, 52.25], [2.87, 12.97, 50.59], [0.93, 10.92, 50.63], [0.93, 12.97, 48.98], [2.87, 10.92, 48.13], [0.93, 12.97, 46.02], [2.87, 10.92, 45.17], [2.87, 12.97, 43.55], [0.93, 10.93, 43.57], [0.93, 12.97, 41.94], [2.87, 10.92, 41.09], [0.93, 12.97, 38.98], [2.89, 10.95, 38.16], [2.91, 13.04, 36.4], [1.0, 10.92, 36.5], [1.03, 13.09, 34.8], [3.06, 10.97, 34.06], [0.93, 8.88, 53.17], [2.87, 6.82, 52.25], [2.87, 8.87, 50.59], [0.93, 6.82, 50.63], [0.93, 8.88, 48.98], [2.87, 6.83, 48.13], [0.93, 8.88, 46.02], [2.87, 6.83, 45.17], [2.87, 8.88, 43.55], [0.93, 6.83, 43.57], [0.93, 8.88, 41.94], [2.87, 6.83, 41.09], [0.93, 8.88, 38.98], [2.85, 6.82, 38.17], [2.86, 8.86, 36.45], [0.87, 6.8, 36.51], [0.9, 8.87, 34.92], [2.65, 6.78, 34.05], [0.93, 4.78, 53.17], [2.87, 2.73, 52.25], [2.87, 4.78, 50.59], [0.93, 2.73, 50.63], [0.93, 4.78, 48.98], [2.87, 2.73, 48.13], [0.93, 4.78, 46.02], [2.87, 2.73, 45.17], [2.87, 4.78, 43.55], [0.93, 2.73, 43.57], [0.93, 4.78, 41.94], [2.87, 2.73, 41.09], [0.93, 4.78, 38.98], [2.89, 2.72, 38.2], [2.88, 4.71, 36.41], [1.01, 2.73, 36.52], [0.94, 4.66, 34.87], [3.16, 2.58, 33.91], [0.93, 0.68, 53.17], [2.87, 19.11, 52.25], [2.87, 0.68, 50.59], [0.93, 19.11, 50.63], [0.93, 0.68, 48.98], [2.87, 19.12, 48.13], [0.93, 0.68, 46.02], [2.87, 19.12, 45.17], [2.87, 0.68, 43.55], [0.93, 19.12, 43.57], [0.93, 0.68, 41.94], [2.87, 19.12, 41.09], [0.93, 0.68, 38.98], [2.85, 19.1, 38.2], [2.91, 0.71, 36.57], [0.89, 19.12, 36.6], [1.01, 0.6, 35.02], [2.76, 19.17, 34.06]], "relaxed_positions_A": [[3.87, 11.7, 7.58], [1.93, 12.26, 7.31], [1.94, 15.06, 8.04], [1.94, 13.48, 9.14], [3.87, 12.75, 9.25], [1.94, 14.9, 10.65], [1.94, 12.23, 11.05], [0.0, 11.62, 11.25], [1.94, 13.99, 12.46], [0.0, 13.4, 12.6], [0.0, 10.72, 13.07], [0.0, 12.26, 14.41], [1.94, 12.93, 14.41], [0.0, 10.72, 15.76], [0.0, 13.4, 16.22], [1.94, 13.99, 16.36], [3.87, 11.61, 17.6], [1.94, 12.2, 17.74], [1.94, 14.88, 18.2], [1.94, 13.34, 19.55], [0.0, 12.67, 19.55], [1.94, 14.88, 20.89], [1.94, 12.2, 21.36], [3.87, 11.61, 21.5], [1.94, 13.99, 22.73], [0.0, 13.4, 22.87], [0.0, 10.72, 23.34], [0.0, 12.26, 24.68], [1.94, 12.93, 24.68], [0.0, 10.72, 26.03], [0.0, 13.4, 26.5], [1.94, 13.99, 26.64], [3.84, 11.64, 27.84], [1.89, 12.22, 28.03], [1.84, 14.89, 28.43], [1.82, 13.43, 29.91], [3.74, 12.67, 29.85], [2.17, 15.0, 30.95], [1.7, 12.31, 31.81], [3.72, 11.62, 31.58], [1.93, 16.82, 7.58], [3.87, 17.38, 7.31], [3.87, 20.18, 8.04], [3.87, 18.6, 9.14], [1.94, 17.87, 9.25], [0.0, 20.02, 10.65], [3.87, 17.35, 11.05], [1.94, 16.74, 11.25], [0.0, 19.11, 12.46], [1.94, 18.52, 12.6], [1.94, 15.84, 13.07], [1.94, 17.38, 14.41], [0.0, 18.05, 14.41], [1.94, 15.84, 15.76], [1.94, 18.52, 16.22], [0.0, 19.11, 16.36], [1.94, 16.73, 17.6], [0.0, 17.32, 17.74], [3.87, 20.0, 18.2], [3.87, 18.46, 19.55], [1.94, 17.79, 19.55], [3.87, 20.0, 20.89], [0.0, 17.32, 21.36], [1.94, 16.73, 21.5], [0.0, 19.11, 22.73], [1.94, 18.52, 22.87], [1.94, 15.84, 23.34], [1.94, 17.38, 24.68], [0.0, 18.05, 24.68], [1.94, 15.84, 26.03], [1.94, 18.52, 26.5], [0.0, 19.11, 26.64], [1.96, 16.74, 27.86], [0.05, 17.34, 28.07], [0.06, 20.02, 28.47], [0.17, 18.68, 29.93], [2.1, 17.88, 29.99], [3.87, 20.09, 31.2], [0.35, 17.11, 32.12], [2.26, 16.68, 31.63], [3.87, 1.46, 7.58], [1.93, 2.02, 7.31], [1.94, 4.82, 8.04], [1.94, 3.24, 9.14], [3.87, 2.51, 9.25], [1.94, 4.66, 10.65], [1.94, 1.99, 11.05], [0.0, 1.38, 11.25], [1.94, 3.75, 12.46], [0.0, 3.16, 12.6], [0.0, 0.48, 13.07], [0.0, 2.02, 14.41], [1.94, 2.69, 14.41], [0.0, 0.48, 15.76], [0.0, 3.16, 16.22], [1.94, 3.75, 16.36], [3.87, 1.37, 17.6], [1.94, 1.96, 17.74], [1.94, 4.64, 18.2], [1.94, 3.1, 19.55], [0.0, 2.43, 19.55], [1.94, 4.64, 20.89], [1.94, 1.96, 21.36], [3.87, 1.37, 21.5], [1.94, 3.75, 22.73], [0.0, 3.16, 22.87], [0.0, 0.48, 23.34], [0.0, 2.02, 24.68], [1.94, 2.69, 24.68], [0.0, 0.48, 26.03], [0.0, 3.16, 26.5], [1.94, 3.75, 26.64], [3.85, 1.41, 27.84], [1.9, 1.97, 28.03], [1.92, 4.66, 28.46], [1.82, 3.27, 29.93], [3.76, 2.53, 29.8], [1.93, 4.74, 31.23], [1.75, 1.93, 31.56], [3.71, 1.44, 31.49], [1.93, 6.58, 7.58], [3.87, 7.14, 7.31], [3.87, 9.94, 8.04], [3.87, 8.36, 9.14], [1.94, 7.63, 9.25], [0.0, 9.78, 10.65], [3.87, 7.11, 11.05], [1.94, 6.5, 11.25], [0.0, 8.87, 12.46], [1.94, 8.28, 12.6], [1.94, 5.6, 13.07], [1.94, 7.14, 14.41], [0.0, 7.81, 14.41], [1.94, 5.6, 15.76], [1.94, 8.28, 16.22], [0.0, 8.87, 16.36], [1.94, 6.49, 17.6], [0.0, 7.08, 17.74], [3.87, 9.76, 18.2], [3.87, 8.22, 19.55], [1.94, 7.55, 19.55], [3.87, 9.76, 20.89], [0.0, 7.08, 21.36], [1.94, 6.49, 21.5], [0.0, 8.87, 22.73], [1.94, 8.28, 22.87], [1.94, 5.6, 23.34], [1.94, 7.14, 24.68], [0.0, 7.81, 24.68], [1.94, 5.6, 26.03], [1.94, 8.28, 26.5], [0.0, 8.87, 26.64], [1.97, 6.52, 27.84], [0.05, 7.09, 28.02], [0.02, 9.78, 28.44], [0.12, 8.33, 29.88], [2.06, 7.6, 29.8], [3.91, 9.88, 31.08], [0.19, 7.15, 31.63], [2.07, 6.55, 31.54], [0.9, 17.0, 53.12], [2.84, 14.94, 52.2], [2.84, 16.99, 50.54], [0.9, 14.95, 50.58], [0.9, 17.0, 48.92], [2.84, 14.95, 48.08], [0.9, 17.0, 45.97], [2.84, 14.95, 45.12], [2.84, 17.0, 43.49], [0.9, 14.95, 43.52], [0.9, 17.0, 41.89], [2.84, 14.95, 41.04], [0.9, 17.0, 38.93], [2.82, 14.98, 38.02], [2.76, 17.02, 36.45], [0.86, 14.93, 36.47], [0.69, 17.1, 34.7], [2.72, 15.03, 33.94], [0.9, 12.9, 53.12], [2.84, 10.85, 52.2], [2.84, 12.9, 50.54], [0.9, 10.85, 50.58], [0.9, 12.9, 48.92], [2.84, 10.85, 48.08], [0.9, 12.9, 45.97], [2.84, 10.85, 45.12], [2.84, 12.9, 43.49], [0.9, 10.85, 43.52], [0.9, 12.9, 41.89], [2.84, 10.85, 41.04], [0.9, 12.9, 38.93], [2.86, 10.89, 38.08], [2.86, 12.92, 36.38], [0.96, 10.82, 36.47], [0.99, 12.99, 34.75], [3.0, 10.85, 34.02], [0.9, 8.8, 53.12], [2.84, 6.75, 52.2], [2.84, 8.8, 50.54], [0.9, 6.75, 50.58], [0.9, 8.8, 48.92], [2.84, 6.76, 48.08], [0.9, 8.81, 45.97], [2.84, 6.76, 45.12], [2.84, 8.81, 43.49], [0.9, 6.76, 43.52], [0.9, 8.81, 41.89], [2.84, 6.76, 41.04], [0.9, 8.81, 38.93], [2.82, 6.76, 38.1], [2.83, 8.78, 36.4], [0.84, 6.74, 36.49], [0.89, 8.8, 34.85], [2.66, 6.69, 34.07], [0.9, 4.71, 53.12], [2.84, 2.66, 52.2], [2.84, 4.71, 50.54], [0.9, 2.66, 50.58], [0.9, 4.71, 48.92], [2.84, 2.66, 48.08], [0.9, 4.71, 45.97], [2.84, 2.66, 45.12], [2.84, 4.71, 43.49], [0.9, 2.66, 43.52], [0.9, 4.71, 41.89], [2.84, 2.66, 41.04], [0.9, 4.71, 38.93], [2.87, 2.64, 38.14], [2.87, 4.64, 36.39], [0.99, 2.68, 36.49], [0.94, 4.6, 34.85], [3.12, 2.55, 33.92], [0.9, 0.61, 53.12], [2.84, 19.04, 52.2], [2.84, 0.61, 50.54], [0.9, 19.04, 50.58], [0.9, 0.61, 48.92], [2.84, 19.05, 48.08], [0.9, 0.61, 45.97], [2.84, 19.05, 45.12], [2.84, 0.61, 43.49], [0.9, 19.05, 43.52], [0.9, 0.61, 41.89], [2.84, 19.05, 41.04], [0.9, 0.61, 38.93], [2.81, 19.01, 38.09], [2.86, 0.66, 36.55], [0.85, 19.06, 36.55], [0.95, 0.55, 35.0], [2.73, 19.18, 34.04]], "largest_force_eV_per_A": 0.054}, "run_times": ["structure search with the learned potential PET-MAD and D3 (250 atoms): 312 s on 16 vCPUs (Intel Xeon).", "r²SCAN+rVV10 potentials and edges of a bulk crystal in our DFT code, 2 runs (6 to 16 atoms): 6 to 9 s each on 16 vCPUs (AMD EPYC, Intel Xeon).", "HSE06 band edges of a bulk crystal in our DFT code, 2 runs (6 to 16 atoms): 13 to 19 s each on 16 vCPUs (AMD EPYC, Intel Xeon).", "r²SCAN+rVV10 relaxation of a slab in our DFT code, 3 runs (90 to 250 atoms): 131 to 3,490 s each on 16 vCPUs (AMD EPYC).", "r²SCAN+rVV10 single point of a slab in our DFT code (250 atoms): 293 s on 60 vCPUs (Intel Xeon).", "r²SCAN+rVV10 single point of a slab in our DFT code, 2 runs (90 to 160 atoms): 91 to 150 s each on 16 vCPUs (AMD EPYC, Intel Xeon)."]}